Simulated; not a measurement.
{"formula": "Ca3WN4", "space_group": "Pnma", "property": "band gap", "method": {"name": "HSE06, without phonons or spin–orbit coupling, but for the values that name the coupling", "program": "dft", "known_error": "In our tests on 150 semiconductors to which it gave 1 to 4 eV, HSE06 missed the measured gap by 0.3 eV on average, and was up to about 1 eV too narrow in ionic ones."}, "notes": ["HSE06's band edges were sought on its k-mesh, at points where the ground state's bands lie at or near their edges, and where its own levels pointed to a narrower gap. So a place that symmetry doesn't fix is usually taken from those bands, and is only rough.", "The change that spin–orbit coupling makes to the gap is from HSE06 made self-consistent with it.", "Coordinates of k are in the reciprocal axes of the conventional cell."], "caution": "The crystal's structure or ground state is in some doubt; see the notes after the results.", "values": {"band_gap_eV": 3.48, "gap_type": "indirect, but nearly direct", "valence_top_at": "Γ", "conduction_bottom_at": "near k = (0, 0.33, 0)", "least_direct_gap_eV": 3.49, "least_direct_gap_at": "near k = (0, 0.26, 0)", "band_gap_with_spin_orbit_eV": 3.47, "least_direct_gap_with_spin_orbit_eV": 3.49}, "structure": {"cell": {"a": 5.357, "b": 8.753, "c": 10.567}, "sites": [["Ca", "4c", 0.2332, 0.25, -0.144], ["Ca", "8d", 0.2265, 0.4695, 0.1408], ["W", "4c", 0.1915, 0.25, 0.4445], ["N", "4c", 0.2634, 0.25, 0.6229], ["N", "4c", 0.3526, 0.25, 0.0573], ["N", "8d", 0.2233, 0.5594, 0.8712]], "relaxed_in": "r²SCAN", "starting_structure": "a guess, made by putting other elements into a known structure and scaling its cell"}, "ground_state": {"method": "r²SCAN", "program": "dft", "energy_above_hull_meV_per_atom": 0, "band_gap_eV": 2.77, "band_gap_with_spin_orbit_eV": 2.77, "magnetic_order": "none"}, "notes_on_the_results": {"notes": ["At their nearest, the two edges' k-points lie 0.24 Å⁻¹ apart.", "The remaining notes are on the crystal's structure and ground state.", "The crystal's relaxation moved far from the starting structure."]}, "run_times": {"this_property": ["HSE06 single point with band energies (32 atoms, 45 k-points, bands at 8 k-points): 67 s on 32 vCPUs (Intel Xeon).", "HSE06 single point with band energies (32 atoms, 12 k-points, bands at 2 k-points): 44 s on 16 vCPUs (Intel Xeon).", "HSE06+SOC single point with band energies (32 atoms, 12 k-points, bands at 2 k-points): 4.0 min on 32 vCPUs (Intel Xeon).", "Together these used 2.9 vCPU-hours."]}}